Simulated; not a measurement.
{"title": "Ordered monolayers of R–NH₂ (R = 1H,1H,2H,2H-perfluorodecyl) on bare Cu(110)", "method": "Plane-wave PAW DFT in VASP 6.6.1, at 0 K with no vibrations. rev-vdW-DF2 relaxed the structures, and r²SCAN+rVV10, optB88-vdW and BEEF-vdW are single points on those. The three vdW-DFs use VASP's recommended PAW datasets at 500 eV, and r²SCAN+rVV10 harder ones at 600 eV. The single points have real-space projectors, a dipole correction and on a metal a finer mesh of k-points than the relaxations. Smearing is Gaussian, of 0.15 eV on a metal and otherwise 0.03, and energies are extrapolated to none. At each density, rigid molecules with extended chains were packed from random starts, the learned potential PET-MAD-S with D3 relaxed and varied the best of those, and DFT relaxed the lowest few. The free molecule is the lowest of up to four conformers, with its chain extended.", "known_errors": "This kind of calculation missed our marks against measured monolayers, each of which was compared at its measured density, or else at the one with the lowest energy per molecule. For 33 layers the change of work function was off by 0.5 to 0.6 eV (69 to 87%, by the functional), mostly too negative, which is about as poor as guessing one value. Only 8 of those were measured from a clean face, and there rev-vdW-DF2 was off by 0.4 eV (56%). The tilts of 22 were off by 23° (109%), mostly too large. The thicknesses of 13 were off by 18%, and the densities of 18 by 19%, both mostly too small. The energies are unchecked. A second, harder search of 55 random layers found a packing over 0.1 eV lower for 3 of them, by up to 0.3 eV (16%). It moved their changes of work function, which depend strongly on the packing, by about 0.14 eV (12%) on average, and by up to 1.6 eV. Finer k-points moved 16 layers' energies by at most 0.02 eV (0.3% on average). The layer is a perfect crystal with at most three molecules in its cell, on a flat face. So small a cell can space the heads unevenly, which overstates a layer's crowding. A real layer has disordered chains, domains and pinholes, and may rebuild the face, as thiolates do on Cu, Ag and Au by binding adatoms. The search started from the stated form of the head, with acidic protons free to move, so another form may be lower. No barrier to forming the layer, or to its falling apart, was calculated. The energies leave out the entropy that a gas loses on binding, and any solvent, so they don't by themselves say which density forms. ", "face": {"name": "bare Cu(110)", "made": "The slab was cut from the bulk crystal, with 6 atomic layers. The lowest 2 are held at the bulk's places. It keeps the lattice constants of r²SCAN+rVV10, and was relaxed again in each layer's own cell.", "known_error": "This slab is thin: in single points with six more planes, two layers bound about 0.05 eV (2 to 5%) more weakly, and their changes of work function were up to 0.1 eV more negative, which is a third of the smaller."}, "molecule": {"formula": "C₁₀H₆F₁₇N", "smiles": "NCCC(F)(F)C(F)(F)C(F)(F)C(F)(F)C(F)(F)C(F)(F)C(F)(F)C(F)(F)F", "R": "1H,1H,2H,2H-perfluorodecyl"}, "equation": "R–NH₂ → RNH₂*", "notation": "* marks what is on the face, and a negative energy is downhill from the clean face and the gas. A tilt is from the face's normal, and the thickness runs from the clean face's highest atom to each molecule's highest, both other than H, and is averaged over the cell's molecules. The change of work function is that of the vacuum level over the face, against that under the slab.", "layers": [{"molecules_per_nm²": 3.72, "area_per_molecule_Å²": 26.9, "molecules_in_the_cell": 2, "k_points": "4×8", "energy_of_the_equation_per_molecule_eV": {"rev-vdW-DF2": -1.56, "r²SCAN+rVV10": -1.88, "optB88-vdW": -2.07, "BEEF-vdW": -1.48}, "energy_per_area_in_rev-vdW-DF2_eV_per_nm²": -5.8, "change_of_work_function_eV": {"rev-vdW-DF2": -1.16, "r²SCAN+rVV10": -1.2, "optB88-vdW": -1.12, "BEEF-vdW": -1.05}, "work_function_of_the_clean_slab_eV": {"rev-vdW-DF2": 4.73, "r²SCAN+rVV10": 4.56, "optB88-vdW": 4.76, "BEEF-vdW": 4.66}, "tilt_of_each_tail_degrees": [24, 22], "thickness_Å": 14.4, "gauche_bonds_within_the_cell's_tails": 1, "each_molecule's_bonds_to_the_face_Å": ["N–Cu 2.09", "N–Cu 2.12"], "packings_relaxed_with_the_potential": 78, "DFT's_other_packings_above_it_eV_per_molecule": [0.06, 0.13]}, {"molecules_per_nm²": 3.19, "area_per_molecule_Å²": 31.4, "molecules_in_the_cell": 2, "k_points": "4×7", "energy_of_the_equation_per_molecule_eV": {"rev-vdW-DF2": -1.52, "r²SCAN+rVV10": -1.9, "optB88-vdW": -2.02, "BEEF-vdW": -1.38}, "energy_per_area_in_rev-vdW-DF2_eV_per_nm²": -4.8, "change_of_work_function_eV": {"rev-vdW-DF2": -1.1, "r²SCAN+rVV10": -1.12, "optB88-vdW": -1.11, "BEEF-vdW": -1.01}, "work_function_of_the_clean_slab_eV": {"rev-vdW-DF2": 4.73, "r²SCAN+rVV10": 4.56, "optB88-vdW": 4.78, "BEEF-vdW": 4.66}, "tilt_of_each_tail_degrees": [41, 41], "thickness_Å": 12.6, "gauche_bonds_within_the_cell's_tails": 0, "each_molecule's_bonds_to_the_face_Å": ["N–Cu 2.11", "N–Cu 2.10"], "packings_relaxed_with_the_potential": 80, "DFT's_other_packings_above_it_eV_per_molecule": [0.01, 0.02]}, {"molecules_per_nm²": 2.79, "area_per_molecule_Å²": 35.9, "molecules_in_the_cell": 1, "k_points": "6×9", "energy_of_the_equation_per_molecule_eV": {"rev-vdW-DF2": -1.54, "r²SCAN+rVV10": -1.93, "optB88-vdW": -2.04, "BEEF-vdW": -1.32}, "energy_per_area_in_rev-vdW-DF2_eV_per_nm²": -4.3, "change_of_work_function_eV": {"rev-vdW-DF2": -1.02, "r²SCAN+rVV10": -1.04, "optB88-vdW": -1.02, "BEEF-vdW": -0.94}, "work_function_of_the_clean_slab_eV": {"rev-vdW-DF2": 4.72, "r²SCAN+rVV10": 4.55, "optB88-vdW": 4.76, "BEEF-vdW": 4.65}, "tilt_of_each_tail_degrees": [49], "thickness_Å": 11.5, "gauche_bonds_within_the_cell's_tails": 0, "each_molecule's_bonds_to_the_face_Å": ["N–Cu 2.08"], "packings_relaxed_with_the_potential": 78, "DFT's_other_packings_above_it_eV_per_molecule": [0.06]}], "between_the_densities": {"molecules_per_nm²_with_the_lowest_energy_per_molecule": {"rev-vdW-DF2": 3.72, "r²SCAN+rVV10": 2.79, "optB88-vdW": 3.72, "BEEF-vdW": 3.72}, "one_density_is_within_0.05_eV_of_the_lowest_in_every_method": true, "energy_of_each_added_molecule_eV": {"from 2.79 to 3.19 per nm²": {"rev-vdW-DF2": -1.4, "r²SCAN+rVV10": -1.7, "optB88-vdW": -1.9, "BEEF-vdW": -1.8}, "from 3.19 to 3.72 per nm²": {"rev-vdW-DF2": -1.8, "r²SCAN+rVV10": -1.8, "optB88-vdW": -2.4, "BEEF-vdW": -2.1}}, "note": "An added molecule's energy is a small difference between two layers, which magnifies their errors several times."}, "structure_of_one_layer": {"molecules_per_nm²": 3.19, "cell_Å": [[7.552, 7.121, 0.0], [-5.035, 3.56, 0.0], [0.0, 0.0, 42.0]], "atoms_Å": ["Cu -1.26 5.34 1.00 held", "Cu 0.00 7.12 2.26 held", "Cu 1.25 8.91 3.57", "Cu 0.00 0.00 4.84", "Cu 1.30 1.74 6.19", "Cu -0.02 7.13 7.36", "Cu 1.26 1.78 1.00 held", "Cu 2.52 3.56 2.26 held", "Cu 3.78 5.35 3.58", "Cu 5.02 7.14 4.90", "Cu -1.26 1.76 6.20", "Cu 2.54 3.56 7.37", "Cu 1.26 5.34 1.00 held", "Cu 2.52 7.12 2.26 held", "Cu 3.78 8.91 3.57", "Cu -2.50 3.54 4.90", "Cu -1.24 5.32 6.18", "Cu 2.44 7.16 7.30", "Cu 1.26 8.90 1.00 held", "Cu 0.00 0.00 2.26 held", "Cu 1.27 1.77 3.57", "Cu 2.52 3.55 4.84", "Cu 3.76 5.36 6.19", "Cu 0.00 0.00 7.36", "Cu 3.78 5.34 1.00 held", "Cu 5.04 7.12 2.26 held", "Cu -1.26 1.78 3.56", "Cu 0.01 3.54 4.83", "Cu 1.26 5.34 6.18", "Cu 5.01 7.15 7.52", "Cu 3.78 8.90 1.00 held", "Cu -2.52 3.56 2.26 held", "Cu -1.26 5.33 3.57", "Cu -0.00 7.13 4.84", "Cu 1.23 8.95 6.19", "Cu -2.48 3.52 7.50", "Cu -1.26 1.78 1.00 held", "Cu 0.00 3.56 2.26 held", "Cu 1.26 5.34 3.58", "Cu 2.51 7.14 4.82", "Cu 3.78 8.92 6.20", "Cu 0.07 3.50 7.30", "N 4.43 6.75 9.51", "C 5.23 5.76 10.27", "C 6.56 6.32 10.75", "C 6.42 7.20 11.97", "F 5.68 6.57 12.95", "F 5.73 8.38 11.66", "C 7.79 7.64 12.60", "F 8.62 6.55 12.60", "F 8.34 8.58 11.77", "C 7.73 8.21 14.06", "F 6.86 9.26 14.06", "F 7.25 7.24 14.88", "C 9.11 8.70 14.64", "F 10.00 7.66 14.56", "F 9.56 9.73 13.86", "C 9.06 9.18 16.14", "F 8.58 8.16 16.91", "F 8.20 10.24 16.21", "C 10.44 9.63 16.73", "F 10.99 10.58 15.92", "F 11.27 8.54 16.76", "C 10.36 10.22 18.18", "F 9.66 11.38 18.15", "F 9.72 9.33 19.00", "C 11.75 10.52 18.84", "F 12.49 11.34 18.05", "F 11.53 11.14 20.02", "F 12.44 9.39 19.07", "H 4.29 7.60 10.06", "H 3.49 6.35 9.34", "H 5.44 4.93 9.57", "H 4.66 5.34 11.12", "H 7.22 5.48 11.02", "H 7.05 6.90 9.93", "N -2.27 4.08 9.52", "C -0.90 4.39 9.98", "C -0.84 4.97 11.40", "C 0.57 5.38 11.76", "F 1.05 6.34 10.87", "F 1.43 4.30 11.67", "C 0.67 5.98 13.19", "F -0.14 7.08 13.23", "F 0.16 5.04 14.06", "C 2.09 6.40 13.70", "F 2.91 5.32 13.64", "F 2.58 7.36 12.85", "C 2.11 6.98 15.16", "F 1.33 8.09 15.19", "F 1.58 6.04 16.00", "C 3.54 7.35 15.70", "F 4.07 8.30 14.87", "F 4.33 6.24 15.66", "C 3.56 7.91 17.17", "F 3.09 6.94 18.01", "F 2.74 8.99 17.24", "C 4.98 8.33 17.68", "F 5.81 7.25 17.64", "F 5.48 9.31 16.86", "C 5.02 8.89 19.14", "F 4.66 7.94 20.03", "F 6.29 9.27 19.41", "F 4.21 9.96 19.28", "H -2.85 4.92 9.53", "H -2.71 3.39 10.14", "H -0.48 5.11 9.26", "H -0.30 3.46 9.92", "H -1.48 5.87 11.47", "H -1.19 4.24 12.15"]}, "run_times": ["rev-vdW-DF2 relaxation of a molecule in VASP, with the learned potential PET-MAD-S choosing the steps, 2 runs (34 atoms): 573 to 950 s each on 32 vCPUs (AMD EPYC, Intel Xeon).", "single points of a molecule in VASP, in rev-vdW-DF2, optB88-vdW, BEEF-vdW (34 atoms): 1,063 s on 32 vCPUs (AMD EPYC).", "single points of a molecule in VASP, in r²SCAN+rVV10 (34 atoms): 461 s on 32 vCPUs (AMD EPYC).", "search over packings with the learned potential PET-MAD-S and D3, 2 runs (104 to 110 atoms): 520 to 658 s each on 32 vCPUs (AMD EPYC, Intel Xeon).", "rev-vdW-DF2 relaxation in VASP, with the learned potential PET-MAD-S choosing the steps, 9 runs (58 to 110 atoms): 2,698 to 10,063 s each on 32 vCPUs (AMD EPYC, Intel Xeon).", "rev-vdW-DF2 relaxation in VASP, with the learned potential PET-MAD-S choosing the steps, 11 runs (24 to 42 atoms): 552 to 5,253 s each on 16 vCPUs (AMD EPYC, Intel Xeon).", "single points in VASP, in rev-vdW-DF2, optB88-vdW, BEEF-vdW, 7 runs (58 to 110 atoms): 2,969 to 6,779 s each on 32 vCPUs (AMD EPYC, Intel Xeon).", "single points in VASP, in rev-vdW-DF2, optB88-vdW, BEEF-vdW, 7 runs (24 to 42 atoms): 2,479 to 7,246 s each on 16 vCPUs (AMD EPYC, Intel Xeon).", "single points in VASP, in r²SCAN+rVV10, 6 runs (24 to 110 atoms): 1,514 to 6,011 s each on 32 vCPUs (AMD EPYC, Intel Xeon).", "single points in VASP, in rev-vdW-DF2, with spin, 3 runs (58 to 110 atoms): 985 to 2,559 s each on 32 vCPUs (AMD EPYC, Intel Xeon).", "search over packings with the learned potential PET-MAD-S and D3 (58 atoms): 240 s on 16 vCPUs (Intel Xeon)."]}